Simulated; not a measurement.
{"material": "P6/mmm HfB₂(0001) on P-3m1 BaMg₂Bi₂(0001)", "family": "metals on semiconductors and insulators", "design": {"substrate": "BaMg2Bi2", "film": "HfB2", "fit": 1}, "method": "One abrupt interface between two stoichiometric slabs in vacuum, at 0 K, with the film strained to the substrate. Indices are on the axes of each space group's standard setting. Each crystal was relaxed beforehand in r²SCAN+rVV10 in VASP. The learned potential PET-MAD ranked its faces and endings, and with D3 chose the arrangement, and but for magnetic metals and some other magnets set the film's thinning and inner displacements and each slab's far face, which DFT holds as they are. r²SCAN+rVV10 in our DFT code (PAW, 480 eV, dipole correction) relaxed up to 6 Å on each side of the interface, and the same atoms of each slab alone, for up to three pairs of endings. The values are those of the pair with the highest work of separation less the cost of its two cuts, which is the potential's less what the bare slabs gain in DFT. Band edges are those of the unstrained bulk crystals in HSE06, plus any spin–orbit shift, lined up by the atoms' potentials in each slab's middle, and followed to the interface along any field there. The spin–orbit shifts of BaMg₂Bi₂ are HSE06's own, on that build. They're how far the whole zone's edges move, against the mean potential, when the coupling is turned on.", "check_against_measurements": {"summary": "The barriers were compared with published measurements on 249 pairs, whatever face was measured and with a pair's two barriers related by its measured gap, and were 0.45 eV off for electrons and 0.53 for holes (root mean square), with the largest misses on wide gaps. Their differences between two substrates under one metal beat predicting none, though for electrons only narrowly without the gaps of over 5 eV, but those between two metals on one substrate didn't: they were 0.44 eV off against 0.38, though 70% of those measured at 0.2 eV or more had the right sign. The works were compared with those of 62 pairs, mostly from liquid drops on ceramics or glass and then raised by 28% (the median by which the solid metals' calculated surface energies exceed their liquids' measured surface tensions), and were 0.76 J/m² too high on average, most of all on nitrides, SiC and diamond, and their differences were worse than predicting none (1.04 against 0.54 J/m²). The dipole is unchecked. Where two metals' barriers were calculated to differ by 0.65 eV or more, the measured difference was typically a third of that, so a ranking of metals is the calculation's, and may not hold in real contacts. The 25 electron barriers that were calculated at 0.6 eV or less, with 1.5 eV or more for holes, were 0.5 eV too low on average. About a fifth of the library was added after this comparison: most of its magnets, ordered alloys and semimetals, every crystal of over 24 atoms, and those with Pr, Nd or a noble gas. Eleven electron barriers with those metals, seven of them Cr's, were then 0.77 eV off, or 0.43 without Cr on BN, which was 2.2 eV too low. Three more were stopped unfinished.", "properties": {"electron barrier": {"bar": "missed, with an error in a change of substrate of 0.63 eV, against a bar of 0.40 and 1.31 for predicting no change", "least_change_taken_as_resolved": "0.65 eV"}, "hole barrier": {"bar": "missed, with an error in a change of substrate of 0.80 eV, against a bar of 0.40 and 1.71 for predicting no change", "least_change_taken_as_resolved": "0.8 eV"}}, "failed": {"a barrier's change between two metals on one substrate": "an error of 0.44 eV, against a bar of 0.40 and 0.38 for predicting no change", "work of separation": "an error in a change of 1.04 J/m², against a bar of 0.45 and 0.54 for predicting no change"}}, "known_limit": "Against measurements of liquid metals on crystals with a gap, this method's works of separation did worse than predicting no change. They are those of ideal, clean faces, and can be many times the measured ones, above all on diamond, SiC and nitrides.", "warnings": ["Nothing tests how far the two crystals would react in time, or whether this interface could be grown. Other faces, endings or oxygen contents can give very different values."], "caution": "Some of these results are doubtful; see the notes after them.", "substrate": {"formula": "BaMg2Bi2", "space_group": "P-3m1", "lattice_lengths_A": [4.86, 4.86, 8.248], "face": "(0001)", "cells_in_the_ending": 1, "outer_planes_before_relaxing": "Mg, Bi at 0.9 Å", "on_the_relaxed_bare_face": "each element's outermost atom lies at a depth of 0.0 Å for Mg, 0.6 Å for Bi and 2.9 Å for Ba", "hse06_gap_eV": 0.49, "r2scan_rvv10_gap_without_spin_orbit_coupling_eV": 1.05, "spin_orbit_coupling_included": true, "bare_ionisation_energy_eV": 3.51, "bare_electron_affinity_eV": 3.02}, "film": {"formula": "HfB2", "space_group": "P6/mmm", "lattice_lengths_A": [3.133, 3.133, 3.475], "face": "(0001)", "cells_in_the_ending": 1, "outer_planes_before_relaxing": "Hf, B₂ at 1.7 Å", "on_the_relaxed_bare_face": "each element's outermost atom lies at a depth of 0.0 Å for Hf and 1.7 Å for B", "note": "The lattice lengths are the unstrained crystal's, and the bare levels the strained film's.", "bare_work_function_eV": 4.81}, "fit": "7 cells of HfB₂(0001) on 3 of BaMg₂Bi₂(0001), with [1-540] along [1-100], in 61.4 Å² and 129 atoms; the film is strained by +1.6% and +1.6% in the plane and −0.4% along its normal", "values": {"electron_barrier_eV": -0.06, "hole_barrier_eV": 0.55, "work_of_separation_J_per_m2": 1.97, "shortest_distance_across_A": 2.99, "interface_dipole_eV": 1.85}, "standard_errors": {"electron_barrier_eV": 0.2, "hole_barrier_eV": 0.2, "interface_dipole_eV": 0.2}, "definitions": {"electron_barrier_eV": "The substrate's conduction edge less the Fermi level.", "hole_barrier_eV": "The Fermi level less the substrate's valence edge.", "work_of_separation_J_per_m2": "The energy to part the interface into two relaxed slabs, with the film still strained.", "shortest_distance_across_A": "The shortest distance between an atom of the substrate and one of the film.", "interface_dipole_eV": "How far joining raises the film's levels against the substrate's, from where a common vacuum level puts them.", "standard_errors": "Rough allowances for tied endings, a field in a slab, charge in r²SCAN's bands or a semimetal's gap on the k-mesh. They aren't statistical, and leave out the method's own error."}, "search": ["the learned potential PET-MAD, with D3's dispersion, relaxed 32 placings of 2 pairs of endings, and has a work of separation of 2.39 J/m² for this one", "BaMg₂Bi₂ ends, before relaxing and in one cell of its face, in Mg, Bi at 0.9 Å", "HfB₂ ends, before relaxing and in one cell of its face, in Hf, B₂ at 1.7 Å"], "other_endings": null, "bonding": "shortest distance across 2.99 Å (Hf–Mg, the film's atom first); contacts within 1.17 times their covalent radii and 0.7 Å of both atoms' shortest: Hf–Mg 14.7 per nm² at 2.99–3.19 Å, Hf–Bi 14.7 per nm² at 2.99–3.37 Å", "structure": {"cell_A": [[0.0, 8.419, 0.0], [-7.291, -4.209, 0.0], [0.0, 0.0, 50.4]], "symbols": "Mg Bi Ba Bi Mg Mg Bi Ba Bi Mg Mg Bi Ba Bi Mg Mg Bi Ba Bi Mg Mg Bi Ba Bi Mg Mg Bi Ba Bi Mg Mg Bi Ba Bi Mg Mg Bi Ba Bi Mg Mg Bi Ba Bi Mg B B Hf B B Hf B B Hf B B Hf B B Hf B B Hf B B Hf B B Hf B B Hf B B Hf B B Hf B B Hf B B Hf B B Hf B B Hf B B Hf B B Hf B B Hf B B Hf B B Hf B B Hf B B Hf B B Hf B B Hf B B Hf B B Hf B B Hf B B Hf", "substrate_atoms": 45, "positions_from_the_learned_potential_A": [[-2.43, 1.41, 6.98], [-4.86, 2.81, 7.53], [-4.86, 0.0, 9.83], [-2.43, 1.4, 12.04], [-4.86, 2.81, 12.97], [-2.43, 1.4, 14.98], [-4.86, 2.81, 15.92], [-4.86, 0.0, 18.1], [-2.43, 1.4, 20.29], [-4.86, 2.81, 21.22], [-2.43, 1.4, 23.23], [-4.86, 2.81, 24.16], [-4.86, -0.0, 26.02], [-1.75, 1.63, 29.01], [-4.75, 1.89, 29.13], [-4.86, -2.8, 6.98], [-0.0, 2.81, 7.53], [-7.29, -4.21, 9.83], [-4.86, -2.81, 12.04], [0.0, 2.81, 12.97], [-4.86, -2.81, 14.98], [0.0, 2.81, 15.92], [0.0, 0.0, 18.1], [-4.86, -2.81, 20.29], [0.0, 2.81, 21.22], [-4.86, -2.81, 23.23], [0.0, 2.81, 24.16], [-0.01, 0.0, 26.35], [-5.04, 4.93, 29.02], [-6.57, -0.79, 29.12], [-0.0, 5.61, 6.98], [-2.43, -1.4, 7.53], [-2.43, 4.21, 9.83], [0.0, 5.61, 12.04], [-2.43, 7.02, 12.97], [0.0, 5.61, 14.98], [-2.43, 7.02, 15.92], [-2.43, 4.21, 18.1], [0.0, 5.61, 20.29], [-2.43, 7.02, 21.22], [0.0, 5.61, 23.23], [-2.43, 7.02, 24.16], [-2.44, 4.21, 26.56], [-0.57, 6.13, 29.02], [-3.36, -1.02, 29.14], [-0.72, 4.84, 43.42], [-2.46, 4.24, 43.42], [-2.12, 6.04, 41.84], [-0.73, 4.84, 40.1], [-2.46, 4.24, 40.1], [-2.12, 6.05, 38.39], [-0.73, 4.84, 36.66], [-2.46, 4.24, 36.66], [-2.11, 6.05, 34.94], [-0.73, 4.85, 33.23], [-2.47, 4.24, 33.25], [-2.15, 6.04, 31.59], [-2.81, 2.43, 43.42], [-4.55, 1.83, 43.42], [-4.2, 3.64, 41.84], [-2.81, 2.44, 40.1], [-4.55, 1.83, 40.1], [-4.2, 3.64, 38.39], [-2.81, 2.44, 36.66], [-4.55, 1.84, 36.66], [-4.21, 3.64, 34.94], [-2.81, 2.43, 33.23], [-4.55, 1.83, 33.25], [-4.19, 3.62, 31.59], [-6.97, -2.38, 43.42], [-1.42, 1.23, 43.42], [-1.08, 3.04, 41.84], [-6.98, -2.38, 40.1], [-1.42, 1.23, 40.1], [-1.07, 3.04, 38.39], [-6.98, -2.37, 36.66], [-1.42, 1.23, 36.66], [-1.08, 3.03, 34.94], [-6.98, -2.38, 33.21], [-1.41, 1.23, 33.2], [-1.07, 3.07, 31.58], [-4.89, 0.03, 43.42], [-6.63, -0.57, 43.42], [-6.28, 1.23, 41.84], [-4.89, 0.03, 40.1], [-6.63, -0.57, 40.1], [-6.28, 1.23, 38.39], [-4.89, 0.03, 36.66], [-6.63, -0.57, 36.66], [-6.29, 1.24, 34.95], [-4.9, 0.03, 33.25], [-6.63, -0.57, 33.25], [-6.28, 1.2, 31.59], [-1.77, -0.57, 43.42], [-3.5, -1.17, 43.42], [-3.16, 0.63, 41.84], [-1.77, -0.57, 40.1], [-3.5, -1.17, 40.1], [-3.16, 0.63, 38.39], [-1.77, -0.57, 36.66], [-3.51, -1.17, 36.66], [-3.15, 0.63, 34.95], [-1.76, -0.57, 33.21], [-3.51, -1.17, 33.25], [-3.19, 0.64, 31.59], [-5.93, 3.04, 43.42], [-0.38, 6.64, 43.42], [-0.03, 0.03, 41.84], [-5.94, 3.04, 40.1], [-0.38, 6.64, 40.1], [-0.03, 0.03, 38.39], [-5.94, 3.04, 36.66], [-0.38, 6.65, 36.66], [-0.04, 0.03, 34.93], [-5.95, 3.04, 33.21], [-0.38, 6.66, 33.2], [-0.03, 0.03, 31.42], [-3.85, 5.44, 43.42], [-5.59, 4.84, 43.42], [-5.24, -1.77, 41.84], [-3.85, 5.44, 40.1], [-5.59, 4.84, 40.1], [-5.24, -1.77, 38.39], [-3.85, 5.44, 36.66], [-5.59, 4.84, 36.66], [-5.25, -1.78, 34.95], [-3.86, 5.44, 33.23], [-5.6, 4.84, 33.2], [-5.22, -1.75, 31.59]], "relaxed_positions_A": [[-2.43, 1.41, 6.98], [-4.86, 2.81, 7.53], [-4.86, 0.0, 9.83], [-2.43, 1.4, 12.04], [-4.86, 2.81, 12.97], [-2.43, 1.4, 14.98], [-4.86, 2.81, 15.92], [-4.86, 0.0, 18.1], [-2.43, 1.4, 20.29], [-4.86, 2.81, 21.22], [-2.43, 1.4, 23.23], [-4.86, 2.81, 24.16], [-4.87, 0.01, 26.01], [-1.71, 1.61, 29.06], [-4.73, 1.88, 29.14], [-4.86, -2.8, 6.98], [-0.0, 2.81, 7.53], [-7.29, -4.21, 9.83], [-4.86, -2.81, 12.04], [0.0, 2.81, 12.97], [-4.86, -2.81, 14.98], [0.0, 2.81, 15.92], [0.0, 0.0, 18.1], [-4.86, -2.81, 20.29], [0.0, 2.81, 21.22], [-4.86, -2.81, 23.23], [0.0, 2.81, 24.16], [-0.02, 0.02, 26.35], [-5.11, 4.88, 29.07], [-6.56, -0.76, 29.15], [-0.0, 5.61, 6.98], [-2.43, -1.4, 7.53], [-2.43, 4.21, 9.83], [0.0, 5.61, 12.04], [-2.43, 7.02, 12.97], [0.0, 5.61, 14.98], [-2.43, 7.02, 15.92], [-2.43, 4.21, 18.1], [0.0, 5.61, 20.29], [-2.43, 7.02, 21.22], [0.0, 5.61, 23.23], [-2.43, 7.02, 24.16], [-2.45, 4.22, 26.69], [-0.54, 6.18, 29.0], [-3.36, -1.05, 29.13], [-0.71, 4.82, 43.46], [-2.45, 4.22, 43.46], [-2.1, 6.02, 41.88], [-0.71, 4.82, 40.14], [-2.45, 4.22, 40.14], [-2.1, 6.03, 38.43], [-0.72, 4.82, 36.7], [-2.45, 4.22, 36.7], [-2.1, 6.03, 34.98], [-0.71, 4.83, 33.25], [-2.45, 4.22, 33.26], [-2.12, 6.03, 31.59], [-2.79, 2.42, 43.46], [-4.53, 1.82, 43.46], [-4.19, 3.62, 41.88], [-2.8, 2.42, 40.14], [-4.53, 1.82, 40.14], [-4.19, 3.62, 38.43], [-2.8, 2.42, 36.7], [-4.53, 1.82, 36.7], [-4.19, 3.63, 34.98], [-2.79, 2.42, 33.26], [-4.54, 1.82, 33.28], [-4.18, 3.61, 31.61], [-6.96, -2.39, 43.46], [-1.41, 1.21, 43.46], [-1.06, 3.02, 41.88], [-6.96, -2.39, 40.14], [-1.41, 1.21, 40.14], [-1.06, 3.02, 38.43], [-6.96, -2.39, 36.7], [-1.41, 1.22, 36.7], [-1.06, 3.02, 34.98], [-6.97, -2.4, 33.24], [-1.4, 1.21, 33.24], [-1.05, 3.03, 31.61], [-4.88, 0.01, 43.46], [-6.62, -0.59, 43.46], [-6.27, 1.21, 41.88], [-4.88, 0.01, 40.14], [-6.62, -0.59, 40.14], [-6.27, 1.22, 38.43], [-4.88, 0.01, 36.7], [-6.62, -0.59, 36.7], [-6.27, 1.22, 34.98], [-4.88, 0.01, 33.28], [-6.62, -0.59, 33.27], [-6.26, 1.19, 31.62], [-1.75, -0.59, 43.46], [-3.49, -1.19, 43.46], [-3.15, 0.61, 41.88], [-1.76, -0.59, 40.14], [-3.49, -1.19, 40.14], [-3.15, 0.62, 38.43], [-1.76, -0.59, 36.7], [-3.49, -1.19, 36.7], [-3.14, 0.62, 34.98], [-1.75, -0.59, 33.23], [-3.49, -1.19, 33.27], [-3.18, 0.62, 31.61], [-5.92, 3.02, 43.46], [-0.37, 6.63, 43.46], [-0.02, 0.01, 41.88], [-5.92, 3.02, 40.14], [-0.37, 6.63, 40.14], [-0.02, 0.01, 38.43], [-5.92, 3.02, 36.7], [-0.37, 6.63, 36.7], [-0.02, 0.01, 34.97], [-5.93, 3.03, 33.24], [-0.37, 6.64, 33.24], [-0.02, 0.01, 31.45], [-3.84, 5.42, 43.46], [-5.57, 4.82, 43.46], [-5.23, -1.79, 41.88], [-3.84, 5.42, 40.14], [-5.58, 4.82, 40.14], [-5.23, -1.79, 38.43], [-3.84, 5.43, 36.7], [-5.58, 4.82, 36.7], [-5.23, -1.8, 34.98], [-3.84, 5.42, 33.25], [-5.59, 4.82, 33.24], [-5.21, -1.76, 31.62]], "largest_force_eV_per_A": 0.019}, "notes_on_the_results": {"warnings": ["The Fermi level has reached r²SCAN's own conduction band, whose carriers hold it back, so the barriers are less sure. The edges are read just behind the relaxed atoms.", "A negative barrier's size isn't reliable, since the edges were corrected after the charge had settled, and the k-mesh misses the band's extremum. It means that there is little or no barrier, and that the other is about the gap.", "The comparison with measurements had no search of the whole zone, and took every spin–orbit shift from r²SCAN, so it doesn't test how the edges of BaMg₂Bi₂ are found here."], "why_null": "Values of other_endings that aren't known to be sound are left out."}, "run_times": ["structure search with the learned potential PET-MAD and D3 (129 atoms): 220 s on 16 vCPUs (AMD EPYC).", "r²SCAN+rVV10 potentials and edges of a bulk crystal in our DFT code (5 atoms): 4 s on 16 vCPUs (AMD EPYC).", "HSE06 band edges of a bulk crystal in our DFT code (5 atoms): 9 s on 16 vCPUs (AMD EPYC).", "r²SCAN+rVV10 relaxation of a slab in our DFT code, 5 runs (45 to 129 atoms): 39 to 639 s each on 16 vCPUs (AMD EPYC, Intel Xeon).", "r²SCAN+rVV10 single point of a slab in our DFT code, 2 runs (129 atoms): 263 to 466 s each on 60 vCPUs (AMD EPYC, Intel Xeon).", "r²SCAN+rVV10 single point of a slab in our DFT code, 3 runs (45 to 84 atoms): 125 to 366 s each on 16 vCPUs (AMD EPYC, Intel Xeon).", "HSE06 band edges of BaMg₂Bi₂, at listed points and over the zone, in our DFT code (5 atoms): 14 s on 16 vCPUs (Intel Xeon).", "HSE06 band edges of BaMg₂Bi₂ over the zone, without and with spin–orbit coupling, each started from r²SCAN, in our DFT code (5 atoms): 392 s on 16 vCPUs (Intel Xeon)."]}